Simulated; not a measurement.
{"reaction": "Ru(chd)(CO)2 + GeH4 → RuH(GeH3)(chd)(CO)2", "what": "Oxidative addition in the gas: the metal inserts into the Ge–H bond of GeH4.", "abbreviations": {"chd": "1,3-cyclohexadiene, C6H8"}, "about": "One reaction of two uncharged molecules in the gas. The first is a precursor for atomic layer or chemical vapour deposition, a fragment of one or the product of its earlier exchanges, and the other a co-reactant, etchant, by-product or radical that it may meet. Such reactions run where doses overlap, and are only analogues of those on a surface. The reaction was listed by rule, so the same pair may react faster in another way, and its molecules may never have been made. Each is taken as a monomer, though some, such as BH3 and many of Al's, dimerise. Formulas show which atoms are joined, and no multiple bonds.", "method": {"program": "PySCF 2.15.1, in Gaussian basis sets with density fitting. Elements beyond Kr have scalar-relativistic core potentials, and lighter ones no relativity.", "search": "The learned potential OrbMol-v2 searched each molecule's shapes, conformers and spins. It sought the path from random guesses with the bonds half made, and by drawing the free molecules together, and followed each saddle down on both sides. Isomers of one complex are taken to interconvert freely.", "structures": "The lowest few forms of each molecule and the lowest path's saddles were relaxed in ωB97X-D3(BJ), in def2-TZVP with def2-SVP on C and H. So were that path's intermediates, and the reactants' complex and the deepest one where the potential binds them by over 34 kJ/mol, in one whole spin. That functional also gave the harmonic vibrations (by finite differences), the dipoles, the Mayer bond orders and the Hirshfeld charges, whose free atoms are spherical, spin-restricted Hartree–Fock ones.", "energies": "Single points on those structures in def2-TZVPD, with no counterpoise correction. ωB97M-V is the main method, and each molecule has the spin that is lowest in it. Open shells are unrestricted, and so is a singlet saddle, pair's complex or molecule with a partly filled d shell, where ωB97X-D3(BJ) finds that lower. Those states were tested for stability only in that functional, from which the others start. The d⁰ molecules of Cr, Ru and Os were tested too, unless a doubt says otherwise, but are taken as open shells only where all four functionals prefer that by 8 kJ/mol or more, since exact exchange favours it. Other singlet molecules are restricted and untested. r²SCAN has no exact exchange, and usually puts barriers too low. Spin–orbit coupling is left out, but for the levels of free O, OH and halogen atoms, which are from separate first-order PBE0 runs in our DFT code.", "thermal_terms": "Ideal gases at 1 bar, of rigid rotors with unscaled harmonic vibrations, each in one conformer. The entropy of modes under about 100 cm⁻¹ is damped by Grimme's formula. All the methods share these terms.", "rates": "Transition-state theory from the free reactants over each saddle, with Eckart's tunnelling. That is in series with their meeting, as hard spheres 5 Å across, and with the products' parting, by detailed balance with such a meeting (or for a single product, with its falling apart at kT/h). They're forward rates, in the limit of high pressure, with any complex in a steady state. An error of 10 kJ/mol changes one eightfold at 300 °C. The shared entropies' error can be tenfold too, and isn't in the spread."}, "known_errors": ["Against measurements on small molecules, ωB97M-V missed three of our five marks. Its reaction enthalpies are off by 7 kJ/mol on average (8%) in 27 cases with no transition metal, which passed, and by 20 (24%) in 14 with one, which missed. Its 16 rates of abstraction are off threefold on average, which passed. Its 12 other rates are off twentyfold, and their changes between like cases by 106%, which missed. The worst are its only two of transition metals: Ti(NMe2)4 with NH3 is ten million times too slow, for no known reason, and Fe(CO)4 with H2, which changes spin, 20,000 times too fast. Its 20 activation energies are off by 7 kJ/mol (42%), which missed. In that order CCSD(T), which lacks that Ti case, is off by 6%, 16%, elevenfold, eightfold and 21%. Four more cases have no calculated rate. Nearly all the rates are of silanes and germanes, and none is of Mo, W, Ru, Rh or Ir, nor of an exchange between centres, a silylation, an addition to an oxo or a transfer of O.", "In 47 random cases with a rate, most of them small, a separate search from other random starts gave one over ten times higher in 1 (2%), by 300,000 times, and over ten times lower in 2.", "DFT refines only the potential's lowest saddle for a stage, unless that fails. "], "molecules": {"Ru(chd)(CO)2": {"spin": "singlet", "charges_e": ["Ru +0.30"], "dipole_D": 2.56, "symmetry_number": 1}, "GeH4": {"spin": "singlet", "reacting_bonds": ["Ge–H 1.53 Å, order 0.96"], "charges_e": ["Ge +0.24"], "dipole_D": 0.0, "symmetry_number": 12}, "RuH(GeH3)(chd)(CO)2": {"spin": "singlet", "reacting_bonds": ["Ru–Ge 2.48 Å, order 0.72", "Ru–H 1.63 Å, order 0.65"], "charges_e": ["Ru +0.25"], "dipole_D": 2.83, "symmetry_number": 1}}, "the_parted_bond_in_the_product": "Ge–H 2.06 Å, order 0.22", "reaction_enthalpy_at_298_K_kJ_mol": {"ωB97M-V": -110.4, "PW6B95-D3(BJ)": -96.4, "PBE0-D3(BJ)": -108.6, "r²SCAN-D4": -102.7, "range": "14.0 kJ/mol, 13% of their mean size", "signs": "agree"}, "of_which_zero_point_kJ_mol": 7.7, "reaction_entropy_at_298_K_J_mol_K": -155.0, "ωB97M-V_reaction_free_energy_at_1_bar_kJ_mol": {"100 °C": -52.2, "200 °C": -36.4, "300 °C": -20.7, "400 °C": -5.3}, "paths": [{"whole_spin": "singlet", "tries": 80, "path": "The lowest found. A lower one may exist.", "stages": [{"no_barrier": "On the potential the free reactants can fall together into the product with no barrier. ωB97X-D3(BJ) single points at 22 places on that approach, from +4 to -132 kJ/mol over those molecules in their lowest spins, show none over 4 kJ/mol, though one between two of them wouldn't show, and that functional and basis tend to bind more than ωB97M-V does."}]}], "rates": {"no_saddle": "The methods enter only by the reaction's free energy, so their agreement says nothing of the rate's error.", "°C": [100, 200, 300, 400], "log10_rate_constant_cm3_per_molecule_and_s": {"hard spheres": [-9.5, -9.5, -9.4, -9.4]}, "ωB97M-V_log10_chance_per_collision": [0.0, 0.0, 0.0, 0.0], "ωB97M-V_limited_at_300_°C_by": "the reactants' meeting, so this is only a ceiling, and the need to line up can make the real rate far lower"}, "doubts": ["A single product has to lose its energy in collisions, so at a reactor's low pressure the rate can be far lower, or the product may fall apart in another way.", "Some of these results are doubtful; see the notes after them."], "notes_on_the_results": {"doubts": ["In ωB97X-D3(BJ) RuH(GeH3)(chd)(CO)2 has a singlet form at least 29 kJ/mol lower, in which a new C–H bond has formed, so it may not last."]}, "run_times": ["search over shapes, conformers and spins, with the learned potential OrbMol-v2, 3 runs (5 to 24 atoms): 10 to 166 s each on 4 vCPUs (AMD EPYC, Intel Xeon).", "ωB97X-D3(BJ) relaxations and vibrations, and single points in four functionals, in PySCF (19 atoms): 1,998 s on 8 vCPUs (AMD EPYC).", "ωB97X-D3(BJ) relaxations and vibrations, and single points in four functionals, in PySCF (5 atoms): 24 s on 4 vCPUs (AMD EPYC).", "ωB97X-D3(BJ) relaxations and vibrations, and single points in four functionals, in PySCF (24 atoms): 4,357 s on 16 vCPUs (AMD EPYC).", "search for a reaction's path, with the learned potential OrbMol-v2 (24 atoms): 837 s on 16 vCPUs (AMD EPYC).", "ωB97X-D3(BJ) single points along a path, in PySCF (24 atoms): 941 s on 16 vCPUs (AMD EPYC)."]}